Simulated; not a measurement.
{"formula": "Gd3IO8", "space_group": "Cmcm", "property": "relaxed structure and formation energy", "method": {"name": "r²SCAN", "program": "dft", "known_error": "On oxides and halides in our tests, it missed measured formation enthalpies by 0.07 eV per atom and volumes by 1% on average. Its competing phases and elements may have used any of our builds. Put on one zero, their energies agreed within 0.13 meV per atom in nine of ten, but about one magnetic run in fifty ended in another state."}, "notes": ["A learned potential took the relaxation's first steps, and DFT finished it. No distortion of lower symmetry was looked for, except any that an order of spins or orbitals brings, so the crystal may be unstable against one.", "The values with spin–orbit coupling rest on a further run, with no atom moved and the spins started along c. All the others leave it out.", "The hull is built from a list of measured and predicted phases of these elements, in the same method. Most of those were relaxed by a learned potential and then loosely by DFT, which in a few left the potential's cell as it was.", "A label such as Gd1 counts that element's sites, in the structure's order.", "Our list of phases has no other structure of this formula, so none was compared.", "The gap in r²SCAN is typically 20 to 30% too narrow, by our tests.", "r²SCAN can choose the wrong magnetic order, or give one to a crystal that really has none."], "caution": "Some of these results are doubtful; see the notes after them.", "structure": {"cell": {"a": 8.324, "b": 12.043, "c": 6.146}, "sites": [["Gd", "4c", 0, 0.1014, 0.25], ["Gd", "8g", 0.2208, 0.3917, 0.25], ["I", "4c", 0, 0.6829, 0.25], ["O", "4c", 0, 0.5291, 0.25], ["O", "4c", 0, 0.8391, 0.25], ["O", "8e", 0.1629, 0, 0], ["O", "8f", 0, 0.3103, 0.0536], ["O", "8g", 0.2268, 0.694, 0.25]], "relaxed_in": "r²SCAN", "before_relaxation": {"source": "a guess, made by putting other elements into another crystal's structure, and relaxing or resizing it with learned potentials", "space_group": "Cmcm", "cell": {"a": 8.283, "b": 12.047, "c": 6.154}, "sites": [["Gd", "4c", 0, 0.1013, 0.25], ["Gd", "8g", 0.2211, 0.3912, 0.25], ["I", "4c", 0, 0.6819, 0.25], ["O", "4c", 0, 0.5286, 0.25], ["O", "4c", 0, 0.838, 0.25], ["O", "8e", 0.1632, 0, 0], ["O", "8f", 0, 0.3111, 0.0527], ["O", "8g", 0.2276, 0.6934, 0.25]]}}, "values": {"formation_energy_eV_per_atom": -2.573, "energy_above_hull_meV_per_atom": 0, "cohesive_energy_eV_per_atom": 5.58, "band_gap_eV": 3.01, "gap_is_direct": true, "least_direct_gap_eV": 3.01, "density_g_per_cm3": 7.83, "volume_Å3_per_atom": 12.84, "magnetic_order": "antiferromagnetic", "kind_of_order_is_decided_in_this_method": false, "net_moment_μB_per_formula_unit": 0.0, "formation_energy_with_spin_orbit_eV_per_atom": -2.564, "band_gap_with_spin_orbit_eV": 3.01, "dimensions_of_bonding": 3, "is_polar": false, "nearest_neighbours_Å": {"I–O": 1.85, "Gd–O": 2.24}, "neighbours": {"Gd1": "8 O (4 at 2.39, 2 at 2.53 and 2 at 2.79 Å) [3 more O at 3.16 Å]", "Gd2": "7 O at 2.24 to 2.47 Å [2 more O at 3.24 Å]", "I": "6 O at 1.85 to 1.89 Å [IO₆ octahedron, angles 86 to 94°]", "O1, O2 and O5": "1 I at 1.85 to 1.89 Å and 2 Gd at 2.41 to 2.53 Å", "O3": "4 Gd (2 at 2.24 and 2 at 2.39 Å)", "O4": "1 I at 1.87 Å and 3 Gd (2 at 2.41 and 1 at 2.79 Å)"}, "shortest_distances_of_other_pairs_Å": {"Gd–Gd": 3.43}, "lowest_mixture_of_other_formulas": [{"formula": "GdO2", "space_group": "C2/m", "share_of_atoms": 0.5, "formation_energy_eV_per_atom": -3.124, "structure_is_by_analogy": true}, {"formula": "GdO(IO3)", "space_group": "Pca2_1", "share_of_atoms": 0.5, "formation_energy_eV_per_atom": -1.834, "structure_is_by_analogy": true}], "energy_above_that_mixture_meV_per_atom": -93}, "notes_on_the_results": {"notes": ["Through its 8 O, Gd1 shares faces with 2 Gd, edges with 4 Gd, and corners with 4 Gd and 4 I. Through its 7 O, Gd2 shares faces with 2 Gd, edges with 1 Gd and 1 I, and corners with 5 Gd and 3 I. Through its 6 O, I shares edges with 2 Gd, and corners with 10 Gd.", "The formation energy is relative to ferromagnetic hcp Gd, solid I₂ and O₂ molecules.", "The relaxed crystal is itself among the listed phases, one built by analogy with a form of La₃ReO₈.", "The magnetic order is undecided, since the lowest states are too close to rank with confidence.", "The gap depends on the order: in r²SCAN and on the same k-points, another state, with a net moment of 7.0 μB per formula unit, has a gap that is 0.08 eV narrower.", "The band gap is direct, at Γ."]}, "run_times": {"relaxation_and_ground_state": ["The learned potential PET-OMat, first guess at the structure, which DFT may not use (24 atoms): 7 s on 4 vCPUs (AMD EPYC).", "r²SCAN single point, 17 runs (24 atoms, spin-polarised): from 13 s to 36 s (both of those: 24 k-points, light settings) on 4 vCPUs (Intel Xeon), summing to 7.8 min.", "r²SCAN single point, 14 runs (spin-polarised): from 8 s (48 atoms, 12 k-points, light settings) to 27 s (24 atoms, 120 k-points) on 16 vCPUs (Intel Xeon), summing to 3.4 min.", "r²SCAN relaxation (24 atoms, 36 k-points, spin-polarised, 6 steps): 18 s on 16 vCPUs (Intel Xeon).", "r²SCAN single point with band energies, 3 runs (24 atoms, spin-polarised): from 21 s (24 k-points, bands at 10 k-points) to 55 s (120 k-points, bands at 53 k-points) on 16 vCPUs (Intel Xeon), summing to 1.8 min.", "r²SCAN+SOC single point with band energies (24 atoms, 24 k-points, bands at 10 k-points): 36 s on 16 vCPUs (Intel Xeon).", "Together these used 2.2 vCPU-hours."]}}